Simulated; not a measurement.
{"formula": "FrBrCl", "space_group": "I4/mmm", "property": "orbital make-up of the electronic states", "method": {"name": "r²SCAN+rVV10, with Löwdin's projections of the states", "program": "our DFT code", "known_error": "In our tests on 61 crystals, our DFT code and VASP agreed within 0.05 eV on a centre and 1 point on a share nine times in ten, but another choice of orbitals often changes a share by 10 to 60% of itself, and typically moves a centre by 0.1 eV, or by 0.3 for an early metal's d and 0.7 for a metal's p."}, "notes": ["Our DFT code projects the states on free atoms' orbitals, made orthogonal by Löwdin's method, and our own script averages over energy, so counts and shares are approximate.", "A shell's centre is the mean energy of the middle 80% of its filled states, over all its element's atoms, and its marks are the means around their 10% and 90% points. Its count includes its share of the bonds, so a formally empty shell has one too.", "Energies are from the valence-band top, and states are counted down to −17 eV. A shell may have gaps between its marks, so its centre is a mean and needn't be a level. Weight in a distant band can pull a mark far out, and the centre too.", "The shares of the highest filled and the lowest empty state are means over any states that are degenerate with them. Those within 0.3 eV can differ, since a flatter band nearby can outweigh that state.", "The rest of the states lies in shells that aren't named, such as most elements' outer s, or in no orbital, as between the atoms. Most metals' empty p shells aren't projected on, so their neighbours' counts and shares take in part of that weight.", "These states are calculated without spin–orbit coupling, which would split Br 4p.", "The remaining notes are on the crystal's structure and ground state.", "Nearly all the compounds of Fr from which the hull is built are copies of like elements' compounds, so a missing competing phase is likelier than usual.", "The gap of a halide in r²SCAN+rVV10 is typically 25 to 35% too narrow, by our tests."], "structure": {"cell": {"a": 4.824, "c": 21.459}, "sites": [["Fr", "4e", 0, 0, 0.1498], ["Br", "4e", 0, 0, 0.4429], ["Cl", "4e", 0, 0, 0.3113]], "relaxed_in": "r²SCAN+rVV10", "starting_structure": "a guess, made by putting other elements into another crystal's structure, with its cell estimated from like compounds, by learned potentials and a fit to DFT's volumes"}, "values": {"filled_shells": {"Br 4p": {"electrons_per_atom": 5.1, "centre_eV": -1.77, "lower_mark_eV": null, "upper_mark_eV": -0.2}, "Cl 3p": {"electrons_per_atom": 5.7, "centre_eV": -0.69, "lower_mark_eV": -2.1, "upper_mark_eV": -0.2}}, "shares_within_0.3_eV_of_the_valence_band_top_percent": {"Cl 3p": 63, "Br 4p": 34, "the rest": 3}, "shares_within_0.3_eV_of_the_conduction_band_bottom_percent": {"Br 4p": 76, "Cl 3p": 19, "the rest": 5}, "shares_of_the_highest_filled_state_percent": {"Cl 3p": 84, "Br 4p": 11, "the rest": 5}, "shares_of_the_lowest_empty_state_percent": {"Br 4p": 72, "Cl 3p": 16, "the rest": 12}}, "ground_state": {"method": "r²SCAN+rVV10", "program": "our DFT code", "energy_above_hull_meV_per_atom": 23, "magnetic_order": "none"}, "notes_on_the_results": {"notes": ["Part of Br 4p lies far down, among the s bands, which pull its lower mark down to −4.2 eV, so that isn't given as a value.", "The remaining notes are on the crystal's structure and ground state.", "The crystal's relaxation began in space group C2/m with 6 atoms in the primitive cell, and ended within 0.03 Å of the higher symmetry of space group I4/mmm."]}, "run_times": {"this_property": ["Our DFT code, r²SCAN+rVV10 single point with density of states (6 atoms, 6×6×6 k-mesh, 12×12×12 k-mesh for the density of states): 33 s on 16 vCPUs (AMD EPYC)."]}}